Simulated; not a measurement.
{"material": "F-43m ScNiSb(100) on Amm2 BaTiO₃(100)", "family": "junctions of semiconductors and insulators", "design": {"substrate": "BaTiO3 Amm2", "film": "ScNiSb", "fit": 1}, "method": "One abrupt interface between two stoichiometric slabs in vacuum, at 0 K, with the film strained to the substrate. Indices are on the axes of each space group's standard setting. Each crystal was relaxed beforehand in r²SCAN+rVV10 in VASP. The learned potential PET-MAD ranked its faces and endings, and with D3 chose the arrangement, and but for magnetic metals and some other magnets set the film's thinning and inner displacements and each slab's far face, which DFT holds as they are. r²SCAN+rVV10 in our DFT code (PAW, 480 eV, dipole correction) relaxed up to 6 Å on each side of the interface, and the same atoms of each slab alone, for up to three pairs of endings. The values are those of the pair with the highest work of separation less the cost of its two cuts, which is the potential's less what the bare slabs gain in DFT. Band edges are those of the unstrained bulk crystals in HSE06, plus any spin–orbit shift from r²SCAN in VASP, lined up by the atoms' potentials in each slab's middle, and followed to the interface along any field there.", "check_against_measurements": {"summary": "The valence offsets were compared with published measurements on 103 pairs, whatever face was measured, and the conduction offsets on 40, many of them derived from measured gaps. They were 0.91 and 0.93 eV off (root mean square). Half of the valence offsets were within 0.38 eV, but 19 missed by over 1 eV, and the worst by 3.9 eV. Sorted afterwards, those with a face that is said to be made neutral by a partly filled plane, or with a warning of a field, did no better than predicting no change, and those with a gap of over 6 eV were about 1.2 eV off. The work and the dipole are unchecked. About a fifth of the library was added after this comparison: most of its magnets, ordered alloys and semimetals, every crystal of over 24 atoms, and those with Pr, Nd or a noble gas.", "properties": {"valence offset": {"bar": "missed, with a mean error in a change of 0.92 eV, against a bar of 0.35 and 1.76 for predicting no change", "least_change_taken_as_resolved": "0.95 eV"}, "conduction offset": {"bar": "missed, with a mean error in a change of 0.70 eV, against a bar of 0.35 and 1.42 for predicting no change", "least_change_taken_as_resolved": "0.95 eV"}}}, "known_limit": "Our DFT code often warns that a k-mesh, which is shifted off Γ, lacks the crystal's symmetry. For 107 bulk crystals with that warning, the HSE06 gaps were within 0.1 eV of VASP's. Its effect on the slabs is untested.", "warnings": ["Nothing tests how far the two crystals would react in time, or whether this interface could be grown. Other faces, endings or oxygen contents can give very different values."], "caution": "Some of these results are doubtful; see the notes after them.", "substrate": {"formula": "BaTiO3", "space_group": "Amm2", "lattice_lengths_A": [3.972, 5.668, 5.683], "face": "(100)", "cells_in_the_ending": 1, "outer_planes_before_relaxing": "TiO₂, BaO at 2.0 Å", "on_the_relaxed_bare_face": "each element's outermost atom lies at a depth of 0.0 Å for O, 0.1 Å for Ti and 1.9 Å for Ba", "hse06_gap_eV": 3.52, "r2scan_rvv10_gap_without_spin_orbit_coupling_eV": 2.44, "spin_orbit_coupling_included": true, "bare_ionisation_energy_eV": 7.51, "bare_electron_affinity_eV": 4.0}, "film": {"formula": "ScNiSb", "space_group": "F-43m", "lattice_lengths_A": [6.066, 6.066, 6.066], "face": "(100)", "cells_in_the_ending": 2, "outer_planes_before_relaxing": "Ni, Sc₂Sb₂ at 1.5 Å", "on_the_relaxed_bare_face": "each element's outermost atom lies at a depth of 0.0 Å for Ni, 0.9 Å for Sb and 1.0 Å for Sc", "note": "The lattice lengths are the unstrained crystal's, and the bare levels the strained film's.", "hse06_gap_eV": 0.36, "r2scan_rvv10_gap_without_spin_orbit_coupling_eV": 0.35, "spin_orbit_coupling_included": true, "bare_ionisation_energy_eV": 4.04, "bare_electron_affinity_eV": 3.68}, "fit": "4 cells of ScNiSb(100) on 5 of BaTiO₃(100), with [01-1] along [031], in 80.5 Å² and 221 atoms; the film is strained by +4.8% and +4.5% in the plane and −2.2% along its normal", "values": {"valence_offset_eV": 3.37, "conduction_offset_eV": 0.22, "work_of_separation_J_per_m2": 1.59, "shortest_distance_across_A": 1.8, "interface_dipole_eV": -0.1, "alignment": "staggered (type II), with the lower conduction edge in BaTiO₃ and the higher valence edge in ScNiSb"}, "standard_errors": {"valence_offset_eV": 0.2, "conduction_offset_eV": 0.2, "interface_dipole_eV": 0.2}, "definitions": {"valence_offset_eV": "The film's valence edge less the substrate's.", "conduction_offset_eV": "The film's conduction edge less the substrate's.", "work_of_separation_J_per_m2": "The energy to part the interface into two relaxed slabs, with the film still strained.", "shortest_distance_across_A": "The shortest distance between an atom of the substrate and one of the film.", "interface_dipole_eV": "How far joining raises the film's levels against the substrate's, from where a common vacuum level puts them.", "standard_errors": "Rough allowances for tied endings, a field in a slab, charge in r²SCAN's bands or a semimetal's gap on the k-mesh. They aren't statistical, and leave out the method's own error."}, "search": ["the learned potential PET-MAD, with D3's dispersion, relaxed 32 placings of 2 pairs of endings, and has a work of separation of 1.62 J/m² for this one", "BaTiO₃ ends, before relaxing and in one cell of its face, in TiO₂, BaO at 2.0 Å", "ScNiSb(100) is made neutral by a partly filled outer plane, and ends, before relaxing and in 2 cells of its face, in Ni, Sc₂Sb₂ at 1.5 Å"], "other_endings": ["in the same DFT with BaTiO₃ ending in BaO, TiO₂ at 2.0 Å, which ranks 0.57 J/m² behind: valence offset +2.85 eV, conduction offset −0.31 eV, dipole +2.98 eV and work of separation 1.02 J/m², with a bare ionisation energy of 3.91 eV for BaTiO₃ and Sc–O nearest across (its joined cell's furthest atom, of Ni, moved 2.45 Å; less sure, for a rearranged joined cell and the start of a reaction or of mixing)"], "bonding": "shortest distance across 1.80 Å (Ni–O, the film's atom first); contacts within 1.17 times their covalent radii and 0.7 Å of both atoms' shortest: Ni–O 2.5 per nm² at 1.80–1.86 Å, Sc–O 5.0 per nm² at 2.05–2.12 Å, Sb–Ti 2.5 per nm² at 2.93–3.00 Å", "structure": {"cell_A": [[-8.016, 4.013, 0.0], [-4.035, -8.027, 0.0], [0.0, 0.0, 56.0]], "symbols": "Ba O Ti O O Ba O Ti O O Ba O Ti O O Ba O Ti O O Ba O Ti O O Ba O Ti O O Ba O Ti O O Ba O Ti O O Ba O Ti O O Ba O Ti O O Ba O Ti O O Ba O Ti O O Ba O Ti O O Ba O Ti O O Ba O Ti O O Ba O Ti O O Ba O Ti O O Ba O Ti O O Ba O Ti O O Ba O Ti O O Ba O Ti O O Ba O Ti O O Ba O Ti O O Ba O Ti O O Ba O Ti O O Ni Sc Sb Sc Sb Ni Ni Sc Sb Sc Sb Ni Ni Sc Sb Sc Sb Ni Ni Sc Sb Sc Sb Ni Ni Sc Sb Sc Sb Ni Ni Sc Sb Sc Sb Ni Ni Sc Sb Sc Sb Ni Ni Sc Sb Sc Sb Ni Ni Sc Sb Sc Sb Ni Ni Sc Sb Sc Sb Ni Ni Sc Sb Sc Sb Ni Ni Sc Sb Sc Sb Ni Ni Sc Sb Sc Sb Ni Ni Sc Sb Sc Sb Ni Ni Sc Sb Sc Sb Ni Ni Sc Sb Sc Sb Ni", "substrate_atoms": 125, "positions_from_the_learned_potential_A": [[-8.03, -4.02, 6.89], [-5.97, -1.95, 6.85], [-6.05, -2.04, 8.74], [-5.99, -3.95, 8.75], [-7.97, -1.97, 8.75], [-8.03, -4.01, 10.79], [-5.97, -1.95, 10.78], [-6.07, -2.05, 12.75], [-5.98, -3.93, 12.75], [-7.95, -1.96, 12.75], [-8.03, -4.01, 14.74], [-5.97, -1.95, 14.74], [-6.07, -2.05, 16.72], [-5.98, -3.93, 16.72], [-7.95, -1.96, 16.72], [-8.03, -4.01, 18.71], [-5.97, -1.95, 18.71], [-6.07, -2.03, 20.63], [-5.97, -3.91, 20.71], [-7.94, -1.94, 20.71], [-7.95, -4.03, 22.68], [-5.99, -1.95, 22.74], [-6.04, -1.93, 24.62], [-6.15, -3.68, 25.25], [-8.01, -1.9, 24.47], [-8.02, -0.0, 6.89], [-5.96, 2.06, 6.85], [-6.04, 1.97, 8.74], [-5.98, 0.07, 8.75], [-7.96, 2.05, 8.75], [-8.02, 0.0, 10.79], [-5.96, 2.06, 10.78], [-6.06, 1.97, 12.75], [-5.97, 0.08, 12.75], [-7.94, 2.06, 12.75], [-8.02, 0.01, 14.74], [-5.96, 2.06, 14.74], [-6.06, 1.97, 16.72], [-5.97, 0.08, 16.72], [-7.94, 2.06, 16.72], [-8.02, 0.01, 18.71], [-5.96, 2.06, 18.71], [-6.05, 2.0, 20.64], [-5.96, 0.09, 20.7], [-7.91, 2.07, 20.68], [-7.97, 0.1, 22.66], [-6.04, 2.0, 22.8], [-6.01, 2.31, 24.72], [-5.79, -0.14, 25.2], [-7.89, 2.07, 25.09], [-4.02, -4.02, 6.89], [-1.96, -1.95, 6.85], [-2.04, -2.04, 8.74], [-9.99, 0.07, 8.75], [-3.95, -1.97, 8.75], [-4.02, -4.01, 10.79], [-1.96, -1.95, 10.78], [-2.05, -2.05, 12.75], [-9.98, 0.08, 12.75], [-3.94, -1.96, 12.75], [-4.02, -4.01, 14.74], [-1.96, -1.95, 14.74], [-2.05, -2.05, 16.72], [-9.98, 0.08, 16.72], [-3.94, -1.96, 16.72], [-4.02, -4.01, 18.71], [-1.96, -1.95, 18.71], [-2.07, -2.05, 20.65], [-9.98, 0.08, 20.69], [-3.93, -1.96, 20.71], [-4.05, -4.04, 22.67], [-1.88, -1.96, 22.63], [-2.23, -2.02, 24.5], [-10.0, 0.05, 24.42], [-3.99, -2.01, 24.44], [-4.01, -0.0, 6.89], [-5.98, -5.96, 6.85], [-6.06, -6.05, 8.74], [-1.97, 0.07, 8.75], [-7.98, -5.98, 8.75], [-4.01, 0.0, 10.79], [-5.98, -5.96, 10.78], [-6.08, -6.06, 12.75], [-1.96, 0.08, 12.75], [-7.96, -5.97, 12.75], [-4.01, 0.01, 14.74], [-5.98, -5.97, 14.74], [-6.08, -6.06, 16.72], [-1.96, 0.08, 16.72], [-7.96, -5.97, 16.72], [-4.01, 0.01, 18.71], [-5.98, -5.97, 18.71], [-6.05, -6.07, 20.65], [-1.96, 0.1, 20.71], [-7.94, -5.96, 20.73], [-4.03, 0.07, 22.67], [-5.87, -5.95, 22.78], [-5.96, -6.29, 24.75], [-1.96, -0.07, 24.61], [-7.93, -5.99, 24.5], [-8.01, 4.01, 6.89], [-9.98, -1.95, 6.85], [-10.07, -2.04, 8.74], [-10.0, -3.95, 8.75], [-3.96, -5.98, 8.75], [-12.04, -4.01, 10.79], [-9.98, -1.95, 10.78], [-10.08, -2.05, 12.75], [-10.0, -3.93, 12.75], [-3.95, -5.97, 12.75], [-12.05, -4.01, 14.74], [-9.98, -1.95, 14.74], [-10.08, -2.05, 16.72], [-10.0, -3.93, 16.72], [-3.95, -5.97, 16.72], [-12.05, -4.01, 18.71], [-9.98, -1.95, 18.71], [-10.08, -2.04, 20.63], [-9.97, -3.94, 20.71], [-3.95, -5.99, 20.67], [-12.02, -4.0, 22.68], [-10.07, -1.94, 22.63], [-9.82, -1.94, 24.47], [-9.96, -3.89, 24.54], [-3.94, -5.99, 25.07], [-5.95, -1.9, 49.15], [-7.98, -0.88, 48.09], [-6.99, -3.96, 48.24], [-9.95, -4.92, 48.09], [-10.95, -1.84, 48.24], [-8.96, -2.9, 46.65], [-4.96, -4.91, 46.65], [-10.97, -1.9, 45.22], [-9.97, -4.91, 45.18], [-6.96, -3.89, 45.22], [-5.97, -6.91, 45.18], [-5.95, -1.89, 43.73], [-7.96, -5.91, 43.73], [-5.96, -6.91, 42.25], [-6.96, -3.9, 42.25], [-9.97, -4.9, 42.25], [-10.96, -1.89, 42.25], [-8.96, -2.9, 40.77], [-4.95, -4.9, 40.77], [-4.94, 0.11, 39.28], [-9.97, -4.9, 39.28], [-6.96, -3.9, 39.28], [-7.95, -0.89, 39.28], [-5.95, -1.89, 37.8], [-7.96, -5.91, 37.8], [-7.95, -0.89, 36.32], [-6.96, -3.9, 36.32], [-9.97, -4.9, 36.32], [-4.94, 0.11, 36.32], [-8.96, -2.9, 34.83], [-4.95, -4.9, 34.83], [-4.94, 0.11, 33.35], [-9.97, -4.9, 33.35], [-6.96, -3.9, 33.35], [-5.96, -6.91, 33.35], [-5.95, -1.89, 31.87], [-7.96, -5.91, 31.87], [-5.94, -6.89, 30.45], [-6.96, -3.87, 30.36], [-3.93, -2.89, 30.43], [-4.93, 0.09, 30.35], [-8.98, -2.9, 28.99], [-4.96, -4.84, 28.92], [-5.14, -0.0, 27.14], [-9.85, -4.89, 27.6], [-6.78, -3.8, 27.19], [-6.09, -6.89, 27.61], [-8.0, -5.92, 26.3], [-11.98, -3.91, 49.15], [-5.99, -6.9, 48.09], [-8.98, 2.06, 48.24], [-3.93, -2.91, 48.09], [-4.92, 0.17, 48.24], [-2.94, -0.89, 46.65], [-6.95, 1.11, 46.65], [-4.94, 0.11, 45.22], [-3.94, -2.9, 45.18], [-8.95, 2.13, 45.22], [-7.96, -0.89, 45.18], [-11.97, -3.9, 43.73], [-9.95, 0.11, 43.73], [-7.95, -0.89, 42.25], [-8.95, 2.12, 42.25], [-3.94, -2.9, 42.25], [-4.94, 0.11, 42.25], [-2.93, -0.89, 40.77], [-6.94, 1.12, 40.77], [-10.96, -1.89, 39.28], [-3.94, -2.9, 39.28], [-8.95, 2.12, 39.28], [-5.96, -6.91, 39.28], [-11.97, -3.9, 37.8], [-9.95, 0.11, 37.8], [-5.96, -6.91, 36.32], [-8.95, 2.12, 36.32], [-3.94, -2.9, 36.32], [-10.96, -1.89, 36.32], [-2.93, -0.89, 34.83], [-6.94, 1.12, 34.83], [-10.96, -1.89, 33.35], [-3.94, -2.9, 33.35], [-8.95, 2.12, 33.35], [-7.95, -0.89, 33.35], [-11.97, -3.9, 31.87], [-9.95, 0.11, 31.87], [-7.95, -0.89, 30.43], [-8.93, 2.13, 30.34], [-9.97, -4.92, 30.45], [-10.97, -1.9, 30.34], [-2.9, -0.88, 28.99], [-6.93, 1.06, 28.91], [-3.4, -5.9, 27.08], [-3.81, -2.79, 27.52], [-8.51, 2.11, 27.08], [-8.07, -0.99, 27.52], [-9.95, 0.1, 26.26]], "relaxed_positions_A": [[-8.03, -4.02, 6.89], [-5.97, -1.95, 6.85], [-6.05, -2.04, 8.74], [-5.99, -3.95, 8.75], [-7.97, -1.97, 8.75], [-8.03, -4.01, 10.79], [-5.97, -1.95, 10.78], [-6.07, -2.05, 12.75], [-5.98, -3.93, 12.75], [-7.95, -1.96, 12.75], [-8.03, -4.01, 14.74], [-5.97, -1.95, 14.74], [-6.07, -2.05, 16.72], [-5.98, -3.93, 16.72], [-7.95, -1.96, 16.72], [-8.03, -4.01, 18.71], [-5.97, -1.95, 18.71], [-6.06, -2.03, 20.65], [-5.97, -3.9, 20.71], [-7.94, -1.94, 20.71], [-7.95, -4.03, 22.7], [-5.99, -1.94, 22.77], [-6.04, -1.93, 24.66], [-6.14, -3.75, 25.19], [-8.02, -1.91, 24.49], [-8.02, -0.0, 6.89], [-5.96, 2.06, 6.85], [-6.04, 1.97, 8.74], [-5.98, 0.07, 8.75], [-7.96, 2.05, 8.75], [-8.02, 0.0, 10.79], [-5.96, 2.06, 10.78], [-6.06, 1.97, 12.75], [-5.97, 0.08, 12.75], [-7.94, 2.06, 12.75], [-8.02, 0.01, 14.74], [-5.96, 2.06, 14.74], [-6.06, 1.97, 16.72], [-5.97, 0.08, 16.72], [-7.94, 2.06, 16.72], [-8.02, 0.01, 18.71], [-5.96, 2.06, 18.71], [-6.05, 2.0, 20.66], [-5.96, 0.08, 20.7], [-7.92, 2.07, 20.67], [-7.98, 0.07, 22.67], [-6.07, 2.0, 22.79], [-6.05, 2.25, 24.73], [-5.82, -0.04, 25.14], [-7.99, 2.07, 25.07], [-4.02, -4.02, 6.89], [-1.96, -1.95, 6.85], [-2.04, -2.04, 8.74], [-9.99, 0.07, 8.75], [-3.95, -1.97, 8.75], [-4.02, -4.01, 10.79], [-1.96, -1.95, 10.78], [-2.05, -2.05, 12.75], [-9.98, 0.08, 12.75], [-3.94, -1.96, 12.75], [-4.02, -4.01, 14.74], [-1.96, -1.95, 14.74], [-2.05, -2.05, 16.72], [-9.98, 0.08, 16.72], [-3.94, -1.96, 16.72], [-4.02, -4.01, 18.71], [-1.96, -1.95, 18.71], [-2.06, -2.05, 20.66], [-9.99, 0.08, 20.69], [-3.94, -1.95, 20.72], [-4.05, -4.03, 22.7], [-1.88, -1.95, 22.62], [-2.18, -2.01, 24.48], [-10.0, 0.05, 24.41], [-3.97, -1.98, 24.47], [-4.01, -0.0, 6.89], [-5.98, -5.96, 6.85], [-6.06, -6.05, 8.74], [-1.97, 0.07, 8.75], [-7.98, -5.98, 8.75], [-4.01, 0.0, 10.79], [-5.98, -5.96, 10.78], [-6.08, -6.06, 12.75], [-1.96, 0.08, 12.75], [-7.96, -5.97, 12.75], [-4.01, 0.01, 14.74], [-5.98, -5.97, 14.74], [-6.08, -6.06, 16.72], [-1.96, 0.08, 16.72], [-7.96, -5.97, 16.72], [-4.01, 0.01, 18.71], [-5.98, -5.97, 18.71], [-6.05, -6.07, 20.68], [-1.96, 0.1, 20.71], [-7.95, -5.96, 20.74], [-4.04, 0.08, 22.7], [-5.87, -5.95, 22.77], [-5.96, -6.25, 24.74], [-1.97, -0.03, 24.6], [-7.93, -5.98, 24.51], [-8.01, 4.01, 6.89], [-9.98, -1.95, 6.85], [-10.07, -2.04, 8.74], [-10.0, -3.95, 8.75], [-3.96, -5.98, 8.75], [-12.04, -4.01, 10.79], [-9.98, -1.95, 10.78], [-10.08, -2.05, 12.75], [-10.0, -3.93, 12.75], [-3.95, -5.97, 12.75], [-12.05, -4.01, 14.74], [-9.98, -1.95, 14.74], [-10.08, -2.05, 16.72], [-10.0, -3.93, 16.72], [-3.95, -5.97, 16.72], [-12.05, -4.01, 18.71], [-9.98, -1.95, 18.71], [-10.07, -2.04, 20.65], [-9.98, -3.96, 20.71], [-3.95, -5.98, 20.67], [-12.02, -4.0, 22.69], [-10.07, -1.95, 22.63], [-9.86, -1.97, 24.47], [-9.96, -3.93, 24.55], [-3.87, -5.99, 25.06], [-5.95, -1.9, 49.17], [-7.98, -0.88, 48.11], [-6.99, -3.96, 48.26], [-9.95, -4.92, 48.11], [-10.94, -1.84, 48.26], [-8.96, -2.9, 46.67], [-4.95, -4.91, 46.67], [-10.96, -1.9, 45.24], [-9.96, -4.91, 45.2], [-6.95, -3.9, 45.24], [-5.97, -6.91, 45.2], [-5.94, -1.9, 43.75], [-7.96, -5.91, 43.75], [-5.95, -6.91, 42.26], [-6.95, -3.9, 42.26], [-9.96, -4.91, 42.26], [-10.96, -1.9, 42.26], [-8.95, -2.9, 40.78], [-4.95, -4.91, 40.78], [-4.93, 0.11, 39.3], [-9.96, -4.91, 39.3], [-6.95, -3.9, 39.3], [-7.95, -0.89, 39.3], [-5.94, -1.9, 37.81], [-7.96, -5.91, 37.81], [-7.95, -0.89, 36.33], [-6.95, -3.9, 36.33], [-9.96, -4.91, 36.33], [-4.93, 0.11, 36.33], [-8.95, -2.9, 34.85], [-4.95, -4.91, 34.85], [-4.93, 0.11, 33.36], [-9.96, -4.91, 33.36], [-6.95, -3.9, 33.36], [-5.95, -6.91, 33.36], [-5.94, -1.9, 31.88], [-7.96, -5.91, 31.88], [-5.94, -6.89, 30.46], [-6.95, -3.88, 30.36], [-3.92, -2.88, 30.44], [-4.93, 0.09, 30.35], [-8.97, -2.93, 28.95], [-4.94, -4.85, 28.9], [-5.2, -0.01, 27.12], [-9.87, -4.93, 27.6], [-6.71, -3.8, 27.16], [-6.09, -6.87, 27.61], [-8.0, -5.92, 26.31], [-11.97, -3.91, 49.17], [-5.99, -6.9, 48.11], [-8.98, 2.06, 48.26], [-3.92, -2.92, 48.11], [-4.92, 0.16, 48.26], [-2.93, -0.9, 46.67], [-6.94, 1.11, 46.67], [-4.94, 0.1, 45.24], [-3.94, -2.9, 45.2], [-8.94, 2.12, 45.24], [-7.96, -0.89, 45.2], [-11.97, -3.9, 43.75], [-9.95, 0.11, 43.75], [-7.95, -0.89, 42.26], [-8.94, 2.12, 42.26], [-3.94, -2.9, 42.26], [-4.93, 0.11, 42.26], [-2.93, -0.89, 40.78], [-6.94, 1.11, 40.78], [-10.96, -1.9, 39.3], [-3.94, -2.9, 39.3], [-8.94, 2.12, 39.3], [-5.95, -6.91, 39.3], [-11.97, -3.9, 37.81], [-9.95, 0.11, 37.81], [-5.95, -6.91, 36.33], [-8.94, 2.12, 36.33], [-3.94, -2.9, 36.33], [-10.96, -1.9, 36.33], [-2.93, -0.89, 34.85], [-6.94, 1.11, 34.85], [-10.96, -1.9, 33.36], [-3.94, -2.9, 33.36], [-8.94, 2.12, 33.36], [-7.95, -0.89, 33.36], [-11.97, -3.9, 31.88], [-9.95, 0.11, 31.88], [-7.96, -0.91, 30.44], [-8.94, 2.12, 30.33], [-9.97, -4.94, 30.46], [-10.96, -1.9, 30.33], [-2.91, -0.87, 28.94], [-6.95, 1.05, 28.89], [-3.36, -5.95, 27.1], [-3.79, -2.8, 27.52], [-8.57, 2.13, 27.11], [-8.09, -1.0, 27.53], [-9.95, 0.07, 26.26]], "largest_force_eV_per_A": 0.05}, "notes_on_the_results": {"warnings": ["The slab of BaTiO₃ carries a field, by which its levels are put 0.24 eV lower at the interface than in its middle. The values are less sure for that.", "In the slab of ScNiSb, the elements' potentials have shifted from the bulk's by amounts that differ by 0.51 eV, and their mean places its edges.", "ScNiSb's bare levels, and so the dipole, are those of its partly filled plane, and may be far from a real surface's. So may the line-up, where the crystals hardly bond.", "In r²SCAN's narrower gaps the two crystals' bands overlap, so charge that passes between them may make the offsets too small.", "The crystals have begun to react or mix, and the values include that. These atoms have lost at least half of their shortest bonds to their own crystal, and are bonded to the other: 1 O of BaTiO₃ (from Ti to Sc)."]}, "run_times": ["structure search with the learned potential PET-MAD and D3 (221 atoms): 524 s on 16 vCPUs (AMD EPYC).", "r²SCAN+rVV10 potentials and edges of a bulk crystal in our DFT code, 2 runs (3 to 5 atoms): 5 to 17 s each on 16 vCPUs (AMD EPYC, Intel Xeon).", "HSE06 band edges of a bulk crystal in our DFT code, 2 runs (3 to 5 atoms): 17 to 19 s each on 16 vCPUs (AMD EPYC, Intel Xeon).", "r²SCAN+rVV10 relaxation of a slab in our DFT code, 5 runs (96 to 221 atoms): 45 to 1,249 s each on 16 vCPUs (AMD EPYC, Intel Xeon).", "r²SCAN+rVV10 single point of a slab in our DFT code, 2 runs (221 atoms): 574 to 869 s each on 60 vCPUs (Intel Xeon).", "r²SCAN+rVV10 single point of a slab in our DFT code, 3 runs (96 to 125 atoms): 113 to 156 s each on 16 vCPUs (AMD EPYC, Intel Xeon)."]}